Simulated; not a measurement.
{"formula": "NaPbP3O9", "space_group": "P-1", "property": "orbital make-up of the electronic states", "method": {"name": "r²SCAN, with Löwdin's projections of the states", "program": "our DFT code", "known_error": "In our tests on 61 crystals, our DFT code and VASP agreed within 0.05 eV on a centre and 1 point on a share nine times in ten, but another choice of orbitals often changes a share by 10 to 60% of itself, and typically moves a centre by 0.1 eV, or by 0.3 for an early metal's d and 0.7 for a metal's p."}, "notes": ["Our DFT code projects the states on free atoms' orbitals, made orthogonal by Löwdin's method, and our own script averages over energy, so counts and shares are approximate.", "A shell's centre is the mean energy of the middle 80% of its filled states, over all its element's atoms, and its marks are the means around their 10% and 90% points. Its count includes its share of the bonds, so a formally empty shell has one too.", "Energies are from the valence-band top, and states are counted down to −12 eV, or −17 for Pb 6s. A shell may have gaps between its marks, so its centre is a mean and needn't be a level. Weight in a distant band can pull a mark far out, and the centre too.", "The shares of the highest filled and the lowest empty state are means over any states that are degenerate with them. Those within 0.3 eV can differ, since a flatter band nearby can outweigh that state.", "The rest of the states lies in shells that aren't named, such as most elements' outer s, or in no orbital, as between the atoms. Most metals' empty p shells aren't projected on, so their neighbours' counts and shares take in part of that weight.", "These states are calculated without spin–orbit coupling, which would split Pb 6p.", "The remaining notes are on the crystal's structure and ground state.", "The gap in r²SCAN is typically 20 to 30% too narrow, by our tests.", "With spin–orbit coupling a gap in r²SCAN is usually too narrow, so it needn't be nearer the real one than the gap without."], "caution": "Some of these results are doubtful; see the notes after them.", "structure": {"cell": {"a": 6.812, "b": 7.197, "c": 7.795, "alpha": 84.21, "beta": 80.18, "gamma": 84.03}, "sites": [["Na", "2i", 0.0356, 0.1247, 0.1542], ["Pb", "2i", 0.485, 0.7649, 0.853], ["P", "2i", 0.1023, 0.6136, 0.2228], ["P", "2i", 0.2963, 0.8296, 0.4439], ["P", "2i", 0.3303, 0.2856, 0.7713], ["O", "2i", 0.132, 0.3579, 0.6963], ["O", "2i", 0.1465, 0.7592, 0.0733], ["O", "2i", 0.1553, 0.4118, 0.1977], ["O", "2i", 0.1942, 0.6594, 0.3884], ["O", "2i", 0.2445, 0.8313, 0.6373], ["O", "2i", 0.2606, 0.0031, 0.3289], ["O", "2i", 0.3024, 0.1129, 0.8947], ["O", "2i", 0.4176, 0.4373, 0.8439], ["O", "2i", 0.4678, 0.24, 0.5896]], "relaxed_in": "r²SCAN", "starting_structure": "a guess, made by putting other elements into another crystal's structure, and relaxing or resizing it with learned potentials"}, "values": {"filled_shells": {"Pb 6s": {"electrons_per_atom": 1.9, "centre_eV": -4.43, "lower_mark_eV": -7.3, "upper_mark_eV": -0.2}, "Pb 6p": {"electrons_per_atom": 0.8, "centre_eV": -3.82, "lower_mark_eV": -6.2, "upper_mark_eV": -1.4}, "P 3p": {"electrons_per_atom": 1.1, "centre_eV": -5.86, "lower_mark_eV": -10.4, "upper_mark_eV": -2.2}, "O 2p": {"electrons_per_atom": 5.0, "centre_eV": -3.08, "lower_mark_eV": -7.3, "upper_mark_eV": -0.8}}, "shares_within_0.3_eV_of_the_valence_band_top_percent": {"O 2p": 73, "Pb 6s": 22, "P 3p": 1, "Pb 6p": 1, "the rest": 4}, "shares_within_0.3_eV_of_the_conduction_band_bottom_percent": {"Pb 6p": 75, "O 2p": 8, "P 3p": 2, "the rest": 15}, "shares_of_the_highest_filled_state_percent": {"O 2p": 71, "Pb 6s": 23, "Pb 6p": 1, "P 3p": 1, "the rest": 4}, "shares_of_the_lowest_empty_state_percent": {"Pb 6p": 73, "O 2p": 8, "P 3p": 1, "Pb 6s": 1, "the rest": 17}}, "ground_state": {"method": "r²SCAN", "program": "our DFT code", "energy_above_hull_meV_per_atom": 0, "magnetic_order": "none"}, "notes_on_the_results": {"notes": ["What a shell has below the lowest energy that is counted, as in the 2s bands of N, O and F, is left out, so its count can be short. That limit may run through a band here, so the marks and centres of P 3p may depend on it.", "The remaining notes are on the crystal's structure and ground state.", "Learned potentials relaxed some other structures of this formula and put them higher, and DFT didn't calculate them, so one may still be lower."]}, "run_times": {"this_property": ["Our DFT code, r²SCAN single point with density of states (28 atoms, 4×4×4 k-mesh, 576-point k-mesh for the density of states): 93 s on 16 vCPUs (Intel Xeon)."]}}